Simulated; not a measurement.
{"property": "nucleation of a metal on a surface: a small cluster, flat against heaped", "metal": "Ru", "atoms": 6, "substrate": "bare cubic TaN(100), distorted", "series": ["Ru clusters on bare cubic TaN(100), distorted, by the number of atoms", "Clusters of 6 atoms on bare cubic TaN(100), distorted, by the metal", "Clusters of 6 Ru atoms, by the substrate"], "slab": "The slab was cut from the bulk crystal, with 3 atomic layers. The lowest is held at the bulk's places. Its cell has 96 atoms. Real cubic TaN has vacancies. This perfect, thin slab distorts, which in r²SCAN+rVV10 lifts one top N in four and lowers the energy by about 0.17 eV for each top Ta. That pattern is this cell's, not a measured one, and another functional or an adsorbate can change it. ", "method": "Plane-wave PAW DFT, with a dipole correction, a 3×3 k-mesh and 0.15 eV of Gaussian smearing, from which the energies are extrapolated to none. PBEsol (cutoff 510 eV) chose the structures. r²SCAN+rVV10 (510 eV) and RPBE (510 eV) relaxed those again wherever they give a value, with no wider search. All are on r²SCAN+rVV10's lattice. In the DFT code each final energy had a search for lower electronic states with collinear spins, which doesn't try every magnetic order. There is no spin–orbit, zero-point or thermal term, and no vibrations were calculated. The free atom is in each method's lowest state, which needn't be the real atom's.", "search": "The learned potentials PET-MAD-S v1.6.0 and PET-OMat-S v1.0.0 (with D3) and a third one relaxed 550 random, grown and altered starts, and any that split or came within 4.3 Å of its periodic image was dropped. PBEsol at 450 eV on a 2×2 k-mesh shifted off Γ began to relax 25 of their low structures, and went on with 8, of which 4 had the full settings. A potential also chose some of the relaxations' steps, but every structure here ends on DFT's own forces (at most 0.06 eV/Å, or 0.08 in the other relaxed methods).", "definitions": "A cluster is heaped if an atom sits on top of others, or stands over 1.2 Å above one and clearly further from the slab, so an upright one counts. Any other is called flat, and can be tilted, puckered or even three-dimensional. Either may be a saddle. One under which a bond of the slab has parted counts apart, as reacted. Reactions, alloying and defects weren't searched for. But for their difference, the energies are of the lower of flat and heaped, and a positive binding is a gain.", "known_errors": "This method missed our own marks against measurements. In r²SCAN+rVV10, dimers' binding on metals had a median error of 47% (0.09 eV; always guessing the measured median gives 34%), too strong in 6 of 14, with the right sign in 10 of 11 changes over 0.1 eV. Lone atoms' binding, nearly all on metals, had a median error of 26% (0.53 eV; always guessing the measured median gives 15%), too strong in 21 of 26, with the right sign in 48 of 62 changes over 0.1 eV. Whether the flat cluster of six is the lower gave the observed wetting in 50 of 59 pairs, and wrongly said 'wets' in 9 and 'does not wet' in 0, while guessing that metals alone are wetted gets 50. No nitride, silica or passivated face was among these. A search of twice the effort from another seed, on 25 random pairs of this sort, ended over 0.1 eV lower for 8 of 129 structures and as much higher for 1 (by at most 1.2 eV, or 11% of that one's binding against free atoms). It found 6 forms that the first hadn't, and missed 3. With a denser mesh (and a metal one layer thicker) or a wider sheet, the binding per atom of 12 clusters of four against free atoms moved by at most 0.09 eV (2%). Heaped less flat moved by at most 0.11 eV (10% of its mean size), but for one case whose new search missed the lowest heap, by 2.0 eV.", "doubts": ["Some of these results are doubtful; see the notes after them."], "energies_eV": {"heaped less flat, for the whole cluster (positive if flat is lower)": {"PBEsol": -0.24}, "binding per atom, against lone adatoms": {"PBEsol": 0.75}, "binding of the last atom, against a lone adatom": {"PBEsol": 0.94}, "energy per atom over the bulk metal": {"PBEsol": 1.59}, "binding per atom, against free atoms": {"PBEsol": 6.17}, "binding against two clusters, of 4 and 2 atoms": {"PBEsol": 1.6}, "binding against two clusters, of 3 and 3 atoms": {"PBEsol": 1.39}}, "changes_of_form": ["In r²SCAN+rVV10 the heaped cluster pulled atoms of this thin slab's middle layer off the held one, so its energy there isn't used.", "In RPBE the heaped cluster pulled atoms of this thin slab's middle layer off the held one, so its energy there isn't used."], "structures_in_PBEsol": {"surface_cell_ang": [[12.41, 0.0], [0.0, 12.41]], "flat": {"shape": "planar", "raised_atoms": 0, "distances_between_neighbours_ang": [2.47, 2.51, 2.51, 2.55, 2.58, 2.59, 2.68, 2.71, 2.83], "each_atom's_nearest_in_the_slab_ang": ["N 1.98", "Ta 2.56, Ta 2.63, N 2.93", "Ta 2.39, Ta 2.58", "N 1.99", "Ta 2.51, Ta 2.86", "N 1.97"], "heights_over_the_clean_slab's_highest_atom_but_H_ang": [1.47, 2.06, 2.25, 1.49, 2.27, 1.51], "largest_move_of_a_slab_atom_but_H_ang": 0.71, "bader_charge_e": -1.72, "atoms'_Hirshfeld_moments_muB": [0.0, 0.0, 0.0, 0.0, 0.0, 0.0], "moment_of_the_cell_muB": 0.0, "work_function_eV": 4.09, "binding_within_the_cluster_lifted_off_and_frozen_eV": 19.7, "binding_of_that_frozen_cluster_to_the_slab_eV": 17.1, "distance_to_its_periodic_image_ang": 7.6, "atoms_from_its_middle_ang": ["Ru 1.78 -1.80 -0.37", "Ru -0.30 -0.20 0.22", "Ru -2.41 1.27 0.41", "Ru -0.81 -2.60 -0.35", "Ru -0.17 2.30 0.43", "Ru 1.91 1.03 -0.33"], "nearest_slab_atoms_ang": ["N 2.51 1.11 -2.21", "N 2.51 -2.01 -2.20", "N -0.81 -1.92 -2.22", "Ta -2.19 2.60 -1.57", "Ta 0.78 2.71 -1.86", "Ta 0.73 -0.34 -2.13", "Ta -2.21 -0.35 -1.58", "Ta -2.39 -3.57 -2.15", "Ta 0.90 -3.61 -2.03", "N -3.79 1.11 -2.17", "N -0.82 1.17 -2.32", "N -0.70 -5.11 -1.99", "Ta 4.09 -0.42 -2.14", "N -0.77 4.24 -2.03", "Ta 4.05 2.63 -2.20"]}, "heaped": {"shape": "three-dimensional", "raised_atoms": 1, "distances_between_neighbours_ang": [2.43, 2.47, 2.5, 2.52, 2.52, 2.52, 2.54, 2.72, 2.77], "each_atom's_nearest_in_the_slab_ang": ["N 1.97", "Ta 3.50", "N 2.03", "N 2.04", "N 2.03", "N 2.02"], "heights_over_the_clean_slab's_highest_atom_but_H_ang": [1.46, 3.2, 1.6, 1.61, 1.54, 1.51], "largest_move_of_a_slab_atom_but_H_ang": 0.43, "bader_charge_e": -1.15, "atoms'_Hirshfeld_moments_muB": [0.0, 0.0, 0.0, 0.0, 0.0, 0.0], "moment_of_the_cell_muB": 0.0, "work_function_eV": 3.97, "binding_within_the_cluster_lifted_off_and_frozen_eV": 20.52, "binding_of_that_frozen_cluster_to_the_slab_eV": 16.52, "distance_to_its_periodic_image_ang": 7.2, "atoms_from_its_middle_ang": ["Ru -3.26 -1.42 -0.36", "Ru 0.75 0.20 1.38", "Ru -0.58 1.59 -0.22", "Ru -0.77 -0.92 -0.21", "Ru 1.93 -1.11 -0.28", "Ru 1.93 1.66 -0.31"], "nearest_slab_atoms_ang": ["N -3.96 -1.32 -2.20", "N 2.48 1.77 -2.24", "N 2.41 -1.37 -2.23", "N -0.78 1.80 -2.23", "N -0.74 -1.38 -2.20", "Ta -2.24 -2.99 -2.03", "Ta 0.79 0.24 -2.12", "Ta -2.34 0.29 -2.04", "Ta 0.81 3.35 -1.98", "Ta 0.81 -2.94 -2.10", "Ta 4.03 0.17 -2.14", "Ta -2.24 3.36 -2.12", "Ta 3.95 3.35 -2.16", "Ta -5.48 -2.93 -2.18", "Ta 3.97 -2.86 -2.14", "Ta -5.49 0.23 -2.20"]}}, "lone_adatom": {"binding_against_the_free_atom_eV": {"PBEsol": 5.42, "r²SCAN+rVV10": 4.48, "RPBE": 3.95}, "in_PBEsol": {"each_atom's_nearest_in_the_slab_ang": ["N 1.94"], "heights_over_the_clean_slab's_highest_atom_but_H_ang": [1.36], "largest_move_of_a_slab_atom_but_H_ang": 0.31, "bader_charge_e": -0.41, "atoms'_Hirshfeld_moments_muB": [0.0], "moment_of_the_cell_muB": 0.0, "work_function_eV": 3.42}}, "free_atom's_unpaired_electrons": {"PBEsol": 4.0, "r²SCAN+rVV10": 4.0, "RPBE": 4.0}, "bulk_metal_cohesive_energy_eV": {"PBEsol": 7.77, "r²SCAN+rVV10": 6.67, "RPBE": 5.98}, "clean_slab_in_PBEsol": {"work_function_eV": 3.39}, "other_runs": "Those of the lone adatom, the clean slab and the other references are in this pair's record of two atoms, and each smaller cluster's in its own.", "notes_on_the_results": {"doubts": ["With 6 Ru a learned potential gave a lower structure that came too near its periodic image, such as an endless chain, so a larger cell may hold a lower and longer shape.", "With 1 Ru a reacted structure lies lower in PBEsol, so the intact ones that the energies use are only metastable.", "The program questioned the state or energy of the heaped cluster of 5 in RPBE (unconfirmed_state) and the heaped cluster in RPBE (unconfirmed_state).", "The clean slab is magnetic in r²SCAN+rVV10, which may be an artefact, and the energies there include whatever of that magnetism the metal quenches."]}, "run_times": ["relaxations with a learned potential, and not DFT, 5 runs (102 atoms): 1 to 40 s each on one shared H100.", "search for a cluster's structures on the learned potential PET-MAD-S v1.6.0 (102 atoms): 483 s on 8 vCPUs (AMD EPYC).", "search for a cluster's structures on the learned potential PET-OMat-S v1.0.0 (102 atoms): 564 s on 8 vCPUs (Intel Xeon).", "PBEsol points of a first look at a cluster, in the DFT code, 12 runs (102 atoms): 188 to 322 s each on 16 vCPUs (AMD EPYC).", "PBEsol points of a first look at a cluster (first steps chosen on PET-MAD-S v1.6.0, corrected to them), in the DFT code, 6 runs (102 atoms): 224 to 361 s each on 16 vCPUs (AMD EPYC).", "PBEsol points of a first look at a cluster (first steps chosen on PET-OMat-S v1.0.0, corrected to them), in the DFT code, 7 runs (102 atoms): 172 to 409 s each on 16 vCPUs (AMD EPYC).", "PBEsol points that relax a cluster (first steps chosen on PET-OMat-S v1.0.0, corrected to them), in the DFT code, 2 runs (102 atoms): 603 to 2,314 s each on 8 vCPUs (AMD EPYC, Intel Xeon).", "PBEsol points that relax a cluster (first steps chosen on PET-MAD-S v1.6.0, corrected to them), in the DFT code, 3 runs (102 atoms): 289 to 538 s each on 8 vCPUs (AMD EPYC).", "PBEsol points that relax a cluster, in the DFT code, 3 runs (102 atoms): 320 to 720 s each on 8 vCPUs (AMD EPYC).", "PBEsol points that relax a cluster, with the search for lower states (first steps chosen on PET-OMat-S v1.0.0, corrected to them), in the DFT code (102 atoms): 602 s on 32 vCPUs (AMD EPYC).", "PBEsol points that relax a cluster, with the search for lower states, in the DFT code, 3 runs (102 atoms): 633 to 1,038 s each on 32 vCPUs (AMD EPYC).", "r²SCAN+rVV10 points that relax a cluster, with the search for lower states, in the DFT code, 4 runs (102 atoms): 2,614 to 6,512 s each on 32 vCPUs (AMD EPYC, Intel Xeon).", "RPBE points that relax a cluster, with the search for lower states, in the DFT code, 3 runs (102 atoms): 723 to 5,100 s each on 32 vCPUs (AMD EPYC, Intel Xeon).", "PBEsol single points of a cluster lifted off its slab, with the search for lower states, in the DFT code, 2 runs (6 atoms): 159 to 324 s each on 8 vCPUs (AMD EPYC, Intel Xeon)."]}